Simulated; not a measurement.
{"series": "The size of Se on a site of O in crystals with a gap, at the charge 0", "what_changes": "the host", "about": "These values are gathered from the members' own records, and the series may have further members that aren't given here. A pair of members is compared in the methods that have both. The methods disagree on it if two put it in opposite orders, each by more than any stated margin, and it's otherwise too close to tell if one is within that margin. Signs are counted likewise. A percentage is null where the mean size is within the margin. Agreement between methods doesn't show that they're right.", "quantities": [{"quantity": "the relaxation volume, in Å³", "methods_and_checks": ["Plane-wave PAW DFT, from supercells' stresses, with each method on its own lattice. Against measurements, and as a share of their mean size, HSE06 missed the volumes of 12 dopants in Si, Ge, GaAs and diamond by 20% on average, the pressure shifts of 16 levels in Si, Ge, GaAs and InP by 19%, and the traceless dipoles of 6 defects in Si and diamond by 26%, with every clear sign right. Most of those levels' shifts are largely the band's own. No other host was checked, and so no oxide or nitride."], "members": [{"member": "bixbyite In2O3", "HSE06": 18.1, "DD-r²SCAN": 17.6, "r²SCAN": 18.0}, {"member": "crystalline InGaZnO4 with Ga and Zn ordered", "HSE06": 18.9, "DD-r²SCAN": 18.2, "r²SCAN": 18.2}, {"member": "monoclinic HfO2", "HSE06": 6.7, "DD-r²SCAN": 5.5, "r²SCAN": 6.0}, {"member": "monoclinic ZrO2", "HSE06": 6.2, "DD-r²SCAN": 3.9, "r²SCAN": 4.4}, {"member": "wurtzite ZnO", "HSE06": 15.9, "DD-r²SCAN": 15.5, "r²SCAN": 15.4, "HSEsol": 15.2}, {"member": "α-Al2O3", "HSE06": 18.3, "DD-r²SCAN": 18.1, "r²SCAN": 18.5}, {"member": "α-quartz", "note": "This volume may depend on the supercell."}, {"member": "β-Ga2O3", "HSE06": 15.3, "DD-r²SCAN": 15.1, "r²SCAN": 15.5}]}]}